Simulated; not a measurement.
{"material": "Pbcn CaB₂O₄(101) on Pnma BiF₃(010)", "family": "junctions of semiconductors and insulators", "design": {"substrate": "BiF3", "film": "CaB2O4", "fit": 1}, "method": "One abrupt interface between two stoichiometric slabs in vacuum, at 0 K, with the film strained to the substrate. Indices are on the axes of each space group's standard setting. Each crystal was relaxed beforehand in r²SCAN+rVV10 in VASP. The learned potential PET-MAD ranked its faces and endings, and with D3 chose the arrangement, and but for magnetic metals and some other magnets set the film's thinning and inner displacements and each slab's far face, which DFT holds as they are. r²SCAN+rVV10 in our DFT code (PAW, 480 eV, dipole correction) relaxed up to 6 Å on each side of the interface, and the same atoms of each slab alone, for up to three pairs of endings. The values are those of the pair with the highest work of separation less the cost of its two cuts, which is the potential's less what the bare slabs gain in DFT. Band edges are those of the unstrained bulk crystals in HSE06, plus any spin–orbit shift, lined up by the atoms' potentials in each slab's middle, and followed to the interface along any field there. The spin–orbit shifts of BiF₃ are HSE06's own, on that build. They're how far the whole zone's edges move, against the mean potential, when the coupling is turned on.", "check_against_measurements": {"summary": "The valence offsets were compared with published measurements on 103 pairs, whatever face was measured, and the conduction offsets on 40, many of them derived from measured gaps. They were 0.91 and 0.93 eV off (root mean square). Half of the valence offsets were within 0.38 eV, but 19 missed by over 1 eV, and the worst by 3.9 eV. Sorted afterwards, those with a face that is said to be made neutral by a partly filled plane, or with a warning of a field, did no better than predicting no change, and those with a gap of over 6 eV were about 1.2 eV off. The work and the dipole are unchecked. About a fifth of the library was added after this comparison: most of its magnets, ordered alloys and semimetals, every crystal of over 24 atoms, and those with Pr, Nd or a noble gas.", "properties": {"valence offset": {"bar": "missed, with a mean error in a change of 0.92 eV, against a bar of 0.35 and 1.76 for predicting no change", "least_change_taken_as_resolved": "0.95 eV"}, "conduction offset": {"bar": "missed, with a mean error in a change of 0.70 eV, against a bar of 0.35 and 1.42 for predicting no change", "least_change_taken_as_resolved": "0.95 eV"}}}, "warnings": ["Only those faces of CaB₂O₄ that have small cells were tried, so it may have one of lower energy.", "Nothing tests how far the two crystals would react in time, or whether this interface could be grown. Other faces, endings or oxygen contents can give very different values."], "caution": "Some of these results are doubtful; see the notes after them.", "substrate": {"formula": "BiF3", "space_group": "Pnma", "lattice_lengths_A": [6.781, 7.146, 4.369], "face": "(010)", "cells_in_the_ending": 1, "outer_planes_before_relaxing": "F₂, Bi₂F₂ at 1.3 Å, F₂ at 2.6 Å", "on_the_relaxed_bare_face": "each element's outermost atom lies at a depth of 0.0 Å for F and 1.3 Å for Bi", "hse06_gap_eV": 5.42, "r2scan_rvv10_gap_without_spin_orbit_coupling_eV": 5.67, "spin_orbit_coupling_included": true, "bare_ionisation_energy_eV": 9.5, "bare_electron_affinity_eV": 4.08}, "film": {"formula": "CaB2O4", "space_group": "Pbcn", "lattice_lengths_A": [11.622, 4.276, 6.104], "face": "(101)", "cells_in_the_ending": 1, "outer_planes_before_relaxing": "O, BO at 0.4 Å, BO₂ at 0.9 Å, Ca₂ at 1.4 Å (the cut goes through a plane of BO₂, and leaves it partly filled, with BO)", "on_the_relaxed_bare_face": "each element's outermost atom lies at a depth of 0.0 Å for O, 0.2 Å for B and 1.3 Å for Ca", "note": "The lattice lengths are the unstrained crystal's, and the bare levels the strained film's.", "hse06_gap_eV": 7.22, "r2scan_rvv10_gap_without_spin_orbit_coupling_eV": 5.96, "spin_orbit_coupling_included": false, "bare_ionisation_energy_eV": 8.16, "bare_electron_affinity_eV": 0.95}, "fit": "1 cell of CaB₂O₄(101) on 2 of BiF₃(010), with [010] along [001], in 59.3 Å² and 194 atoms; the film is strained by +3.3% and +2.2% in the plane and −2.5% along its normal", "values": {"valence_offset_eV": 0.57, "conduction_offset_eV": 2.37, "work_of_separation_J_per_m2": 0.82, "shortest_distance_across_A": 1.6, "interface_dipole_eV": -0.77, "alignment": "staggered (type II), with the lower conduction edge in BiF₃ and the higher valence edge in CaB₂O₄"}, "standard_errors": {}, "definitions": {"valence_offset_eV": "The film's valence edge less the substrate's.", "conduction_offset_eV": "The film's conduction edge less the substrate's.", "work_of_separation_J_per_m2": "The energy to part the interface into two relaxed slabs, with the film still strained.", "shortest_distance_across_A": "The shortest distance between an atom of the substrate and one of the film.", "interface_dipole_eV": "How far joining raises the film's levels against the substrate's, from where a common vacuum level puts them."}, "search": ["the learned potential PET-MAD, with D3's dispersion, relaxed 32 placings, and has a work of separation of 0.83 J/m² for this one", "BiF₃ ends, before relaxing and in one cell of its face, in F₂, Bi₂F₂ at 1.3 Å, F₂ at 2.6 Å", "CaB₂O₄ ends, before relaxing and in one cell of its face, in O, BO at 0.4 Å, BO₂ at 0.9 Å, Ca₂ at 1.4 Å (the cut goes through a plane of BO₂, and leaves it partly filled, with BO)"], "other_endings": [], "bonding": "shortest distance across 1.60 Å (B–F, the film's atom first); contacts within 1.17 times their covalent radii and 0.7 Å of both atoms' shortest: B–F 1.7 per nm² at 1.60 Å, Ca–F 3.4 per nm² at 2.17–2.24 Å, O–Bi 3.4 per nm² at 2.20–2.26 Å", "structure": {"cell_A": [[4.369, 0.0, 0.0], [0.0, 13.561, 0.0], [0.0, 0.0, 53.76]], "symbols": "F F Bi Bi F F F F F F Bi Bi F F F F F F Bi Bi F F F F F F Bi Bi F F F F F F Bi Bi F F F F F F Bi Bi F F F F F F Bi Bi F F F F F F Bi Bi F F F F F F Bi Bi F F F F F F Bi Bi F F F F F F Bi Bi F F F F F F Bi Bi F F F F O O B O O B Ca Ca B O O B O O O O B O O B Ca Ca B O O B O O O O B O O B Ca Ca B O O B O O O O B O O B Ca Ca B O O B O O O O B O O B Ca Ca B O O B O O O O B O O B Ca Ca B O O B O O O O B O O B Ca Ca B O O B O O", "substrate_atoms": 96, "positions_from_the_learned_potential_A": [[2.68, 4.44, 7.01], [3.87, 1.04, 7.01], [3.96, 5.99, 8.29], [2.58, 2.6, 8.29], [0.31, 3.41, 8.34], [1.88, 0.02, 8.35], [3.91, 1.08, 9.63], [2.64, 4.47, 9.63], [0.41, 5.68, 10.6], [1.77, 2.29, 10.6], [0.29, 0.84, 11.9], [1.88, 4.24, 11.9], [4.07, 3.29, 11.91], [2.48, 6.68, 11.91], [1.76, 2.28, 13.22], [0.43, 5.67, 13.22], [2.61, 4.5, 14.19], [3.94, 1.11, 14.19], [4.07, 5.9, 15.49], [2.48, 2.51, 15.49], [0.3, 3.49, 15.49], [1.88, 0.1, 15.49], [3.94, 1.11, 16.79], [2.61, 4.5, 16.79], [0.43, 5.67, 17.76], [1.76, 2.28, 17.76], [0.3, 0.88, 19.06], [1.89, 4.27, 19.06], [4.07, 3.29, 19.06], [2.48, 6.68, 19.06], [1.76, 2.28, 20.36], [0.43, 5.67, 20.36], [2.61, 4.5, 21.34], [3.94, 1.11, 21.34], [4.1, 5.96, 22.71], [2.51, 2.54, 22.64], [0.26, 3.48, 22.69], [1.92, 0.1, 22.63], [4.02, 1.16, 23.87], [2.53, 4.54, 23.9], [0.31, 5.71, 25.07], [1.97, 2.35, 25.22], [0.35, 0.9, 26.29], [1.87, 4.44, 26.25], [4.35, 3.32, 26.48], [2.39, 6.88, 26.55], [2.29, 3.49, 28.18], [0.39, 5.68, 27.68], [2.68, 11.22, 7.01], [3.87, 7.82, 7.01], [3.96, 12.77, 8.29], [2.58, 9.38, 8.29], [0.31, 10.19, 8.34], [1.88, 6.8, 8.35], [3.91, 7.86, 9.63], [2.64, 11.25, 9.63], [0.41, 12.46, 10.6], [1.77, 9.07, 10.6], [0.29, 7.62, 11.9], [1.88, 11.02, 11.9], [4.07, 10.07, 11.91], [2.48, 13.46, 11.91], [1.76, 9.06, 13.22], [0.43, 12.45, 13.22], [2.61, 11.28, 14.19], [3.94, 7.89, 14.19], [4.07, 12.68, 15.49], [2.48, 9.29, 15.49], [0.3, 10.27, 15.49], [1.88, 6.88, 15.49], [3.94, 7.89, 16.79], [2.61, 11.28, 16.79], [0.43, 12.45, 17.76], [1.76, 9.06, 17.76], [0.3, 7.66, 19.06], [1.89, 11.05, 19.06], [4.07, 10.07, 19.06], [2.48, 13.46, 19.06], [1.76, 9.06, 20.36], [0.43, 12.45, 20.36], [2.61, 11.28, 21.34], [3.94, 7.89, 21.34], [4.09, 12.7, 22.61], [2.5, 9.26, 22.64], [0.26, 10.26, 22.68], [1.88, 6.89, 22.63], [3.88, 7.86, 23.94], [2.55, 11.31, 23.92], [0.38, 12.44, 24.87], [1.67, 9.11, 24.96], [0.09, 7.7, 26.76], [1.79, 11.02, 26.02], [3.94, 10.08, 26.2], [2.41, 13.53, 26.25], [1.54, 9.42, 27.71], [0.21, 12.36, 27.41], [1.07, 0.61, 46.51], [3.66, 2.14, 46.75], [0.64, 1.85, 46.57], [1.46, 3.0, 46.38], [3.37, 6.6, 45.76], [2.85, 3.0, 46.09], [0.91, 5.28, 45.51], [1.12, 12.4, 45.32], [2.96, 7.7, 45.19], [3.25, 3.92, 45.19], [1.56, 7.87, 44.99], [0.77, 8.98, 44.73], [3.75, 8.76, 44.68], [3.2, 12.55, 44.31], [1.2, 10.22, 44.5], [0.59, 0.33, 43.63], [3.57, 0.16, 43.77], [2.78, 1.21, 43.37], [0.9, 5.19, 43.23], [1.39, 1.38, 43.19], [3.29, 3.82, 42.94], [3.09, 10.52, 42.99], [1.33, 6.22, 42.52], [0.97, 2.47, 42.58], [2.72, 6.32, 42.3], [3.51, 7.41, 41.97], [0.53, 7.2, 41.93], [1.1, 10.97, 41.67], [3.07, 8.63, 41.64], [3.65, 12.39, 41.29], [0.68, 12.17, 41.25], [1.47, 13.25, 40.86], [3.3, 3.62, 40.62], [2.87, 13.37, 40.67], [0.91, 2.23, 40.29], [1.11, 9.01, 40.29], [2.86, 4.66, 39.92], [3.3, 0.84, 39.96], [1.47, 4.78, 39.74], [0.68, 5.86, 39.34], [3.65, 5.63, 39.3], [3.12, 9.5, 38.99], [1.11, 7.06, 38.96], [0.57, 10.93, 38.64], [3.54, 10.7, 38.61], [2.76, 11.78, 38.21], [0.93, 2.16, 37.99], [1.37, 11.9, 38.03], [3.31, 0.77, 37.66], [3.11, 7.55, 37.65], [1.36, 3.2, 37.28], [0.93, 12.93, 37.32], [2.76, 3.32, 37.1], [3.54, 4.4, 36.7], [0.57, 4.17, 36.66], [1.11, 8.04, 36.36], [3.12, 5.6, 36.32], [3.65, 9.46, 36.02], [0.68, 9.24, 35.98], [1.47, 10.31, 35.58], [3.3, 0.69, 35.35], [2.87, 10.43, 35.4], [0.91, 12.86, 35.02], [1.11, 6.08, 35.02], [2.86, 1.73, 34.65], [3.3, 11.47, 34.68], [1.47, 1.85, 34.46], [0.68, 2.93, 34.06], [3.65, 2.7, 34.03], [3.03, 6.47, 33.63], [1.09, 4.12, 33.64], [0.49, 7.91, 33.39], [3.46, 7.69, 33.32], [2.67, 8.79, 32.98], [0.95, 12.62, 32.75], [1.28, 8.87, 32.77], [3.29, 11.29, 32.41], [3.16, 4.55, 32.33], [1.38, 0.14, 32.11], [0.81, 9.87, 32.03], [2.77, 0.32, 32.03], [3.56, 1.34, 31.5], [0.59, 1.14, 31.55], [1.4, 4.93, 30.85], [3.18, 2.52, 31.01], [4.0, 6.42, 30.59], [1.02, 6.14, 30.46], [1.84, 7.19, 30.02], [3.01, 10.96, 30.09], [3.21, 7.22, 29.77], [0.76, 9.89, 29.76], [1.1, 2.8, 29.86], [2.59, 12.17, 29.65], [3.75, 8.08, 28.86], [1.2, 12.33, 29.61], [0.35, 13.26, 28.94], [3.38, 13.23, 29.34], [0.78, 0.93, 28.47]], "relaxed_positions_A": [[2.68, 4.44, 7.01], [3.87, 1.04, 7.01], [3.96, 5.99, 8.29], [2.58, 2.6, 8.29], [0.31, 3.41, 8.34], [1.88, 0.02, 8.35], [3.91, 1.08, 9.63], [2.64, 4.47, 9.63], [0.41, 5.68, 10.6], [1.77, 2.29, 10.6], [0.29, 0.84, 11.9], [1.88, 4.24, 11.9], [4.07, 3.29, 11.91], [2.48, 6.68, 11.91], [1.76, 2.28, 13.22], [0.43, 5.67, 13.22], [2.61, 4.5, 14.19], [3.94, 1.11, 14.19], [4.07, 5.9, 15.49], [2.48, 2.51, 15.49], [0.3, 3.49, 15.49], [1.88, 0.1, 15.49], [3.94, 1.11, 16.79], [2.61, 4.5, 16.79], [0.43, 5.67, 17.76], [1.76, 2.28, 17.76], [0.3, 0.88, 19.06], [1.89, 4.27, 19.06], [4.07, 3.29, 19.06], [2.48, 6.68, 19.06], [1.76, 2.28, 20.36], [0.43, 5.67, 20.36], [2.61, 4.5, 21.34], [3.94, 1.11, 21.34], [4.1, 5.98, 22.72], [2.53, 2.57, 22.61], [0.26, 3.48, 22.66], [1.9, 0.09, 22.63], [4.01, 1.16, 23.85], [2.54, 4.53, 23.9], [0.33, 5.72, 25.05], [1.99, 2.37, 25.25], [0.37, 0.95, 26.25], [1.89, 4.47, 26.24], [4.36, 3.35, 26.44], [2.39, 6.91, 26.56], [2.26, 3.43, 28.12], [0.41, 5.69, 27.68], [2.68, 11.22, 7.01], [3.87, 7.82, 7.01], [3.96, 12.77, 8.29], [2.58, 9.38, 8.29], [0.31, 10.19, 8.34], [1.88, 6.8, 8.35], [3.91, 7.86, 9.63], [2.64, 11.25, 9.63], [0.41, 12.46, 10.6], [1.77, 9.07, 10.6], [0.29, 7.62, 11.9], [1.88, 11.02, 11.9], [4.07, 10.07, 11.91], [2.48, 13.46, 11.91], [1.76, 9.06, 13.22], [0.43, 12.45, 13.22], [2.61, 11.28, 14.19], [3.94, 7.89, 14.19], [4.07, 12.68, 15.49], [2.48, 9.29, 15.49], [0.3, 10.27, 15.49], [1.88, 6.88, 15.49], [3.94, 7.89, 16.79], [2.61, 11.28, 16.79], [0.43, 12.45, 17.76], [1.76, 9.06, 17.76], [0.3, 7.66, 19.06], [1.89, 11.05, 19.06], [4.07, 10.07, 19.06], [2.48, 13.46, 19.06], [1.76, 9.06, 20.36], [0.43, 12.45, 20.36], [2.61, 11.28, 21.34], [3.94, 7.89, 21.34], [4.09, 12.72, 22.61], [2.5, 9.27, 22.63], [0.25, 10.26, 22.67], [1.87, 6.89, 22.63], [3.87, 7.88, 23.94], [2.54, 11.31, 23.92], [0.35, 12.43, 24.89], [1.67, 9.14, 24.96], [0.1, 7.71, 26.77], [1.82, 11.03, 26.01], [3.93, 10.11, 26.21], [2.38, 13.52, 26.22], [1.54, 9.41, 27.7], [0.16, 12.38, 27.48], [1.07, 0.55, 46.48], [3.65, 2.08, 46.73], [0.64, 1.79, 46.54], [1.46, 2.94, 46.35], [3.37, 6.55, 45.73], [2.84, 2.95, 46.06], [0.91, 5.23, 45.48], [1.12, 12.34, 45.29], [2.95, 7.65, 45.16], [3.25, 3.87, 45.16], [1.56, 7.81, 44.96], [0.76, 8.92, 44.71], [3.74, 8.71, 44.65], [3.2, 12.49, 44.28], [1.2, 10.17, 44.47], [0.59, 0.27, 43.6], [3.57, 0.11, 43.75], [2.77, 1.16, 43.34], [0.9, 5.13, 43.2], [1.39, 1.32, 43.16], [3.29, 3.76, 42.91], [3.08, 10.47, 42.96], [1.32, 6.16, 42.49], [0.97, 2.42, 42.55], [2.71, 6.26, 42.27], [3.5, 7.36, 41.94], [0.53, 7.14, 41.9], [1.1, 10.92, 41.64], [3.07, 8.57, 41.62], [3.65, 12.34, 41.26], [0.68, 12.11, 41.22], [1.47, 13.19, 40.83], [3.29, 3.57, 40.6], [2.87, 13.31, 40.64], [0.91, 2.18, 40.26], [1.11, 8.96, 40.26], [2.86, 4.61, 39.89], [3.3, 0.78, 39.93], [1.47, 4.73, 39.71], [0.67, 5.81, 39.31], [3.65, 5.58, 39.27], [3.12, 9.44, 38.97], [1.1, 7.01, 38.93], [0.56, 10.87, 38.62], [3.54, 10.64, 38.58], [2.76, 11.73, 38.18], [0.93, 2.11, 37.96], [1.36, 11.84, 38.01], [3.31, 0.71, 37.63], [3.1, 7.49, 37.63], [1.36, 3.14, 37.25], [0.93, 12.88, 37.3], [2.76, 3.26, 37.07], [3.54, 4.34, 36.67], [0.57, 4.11, 36.63], [1.1, 7.98, 36.33], [3.12, 5.54, 36.29], [3.65, 9.41, 35.99], [0.68, 9.18, 35.95], [1.47, 10.26, 35.56], [3.29, 0.63, 35.33], [2.87, 10.38, 35.37], [0.91, 12.81, 34.99], [1.11, 6.03, 34.99], [2.86, 1.67, 34.62], [3.3, 11.41, 34.66], [1.47, 1.8, 34.44], [0.67, 2.87, 34.04], [3.65, 2.65, 34.0], [3.01, 6.43, 33.6], [1.09, 4.07, 33.61], [0.47, 7.86, 33.37], [3.45, 7.64, 33.3], [2.65, 8.74, 32.96], [0.95, 12.58, 32.72], [1.26, 8.83, 32.75], [3.29, 11.26, 32.38], [3.15, 4.5, 32.3], [1.38, 0.11, 32.09], [0.8, 9.83, 32.01], [2.77, 0.29, 32.02], [3.56, 1.3, 31.48], [0.59, 1.1, 31.54], [1.42, 4.88, 30.8], [3.17, 2.48, 30.98], [4.03, 6.39, 30.58], [1.04, 6.1, 30.43], [1.86, 7.16, 30.01], [3.01, 10.96, 30.08], [3.24, 7.2, 29.77], [0.76, 9.91, 29.74], [1.12, 2.73, 29.84], [2.57, 12.17, 29.64], [3.77, 8.07, 28.88], [1.19, 12.32, 29.59], [0.32, 13.21, 28.84], [3.35, 13.24, 29.34], [0.75, 0.92, 28.42]], "largest_force_eV_per_A": 0.152}, "notes_on_the_results": {"warnings": ["In the slab of CaB₂O₄, the elements' potentials have shifted from the bulk's by amounts that differ by 0.29 eV, and their mean places its edges.", "CaB₂O₄'s bare levels, and so the dipole, are those of its partly filled plane, and may be far from a real surface's. So may the line-up, where the crystals hardly bond.", "The joined cell has rearranged, moving an atom of F in BiF₃ by 1.4 Å, and another search could end elsewhere.", "The crystals have begun to react or mix, and the values include that. These atoms have lost at least half of their shortest bonds to their own crystal, and are bonded to the other: 1 F of BiF₃ (from Bi to Ca).", "The comparison with measurements had no search of the whole zone, and took every spin–orbit shift from r²SCAN, so it doesn't test how the edges of BiF₃ are found here."]}, "run_times": ["structure search with the learned potential PET-MAD and D3 (194 atoms): 806 s on 16 vCPUs (AMD EPYC).", "r²SCAN+rVV10 potentials and edges of a bulk crystal in our DFT code, 2 runs (16 to 28 atoms): 6 to 9 s each on 16 vCPUs (AMD EPYC).", "HSE06 band edges of a bulk crystal in our DFT code (16 atoms): 12 s on 16 vCPUs (Intel Xeon).", "HSE06 band edges of a bulk crystal in our DFT code (28 atoms): 10 s on 60 vCPUs (AMD EPYC).", "r²SCAN+rVV10 relaxation of a slab in our DFT code, 3 runs (96 to 194 atoms): 78 to 772 s each on 16 vCPUs (AMD EPYC, Intel Xeon).", "r²SCAN+rVV10 single point of a slab in our DFT code, 3 runs (96 to 194 atoms): 66 to 371 s each on 16 vCPUs (Intel Xeon).", "HSE06 band edges of BiF₃, at listed points and over the zone, in our DFT code (16 atoms): 13 s on 16 vCPUs (AMD EPYC).", "HSE06 band edges of BiF₃ over the zone, without and with spin–orbit coupling, each started from r²SCAN, in our DFT code (16 atoms): 72 s on 16 vCPUs (Intel Xeon).", "HSE06 band edges of CaB₂O₄, at listed points and over the zone, in our DFT code (28 atoms): 17 s on 16 vCPUs (AMD EPYC)."]}